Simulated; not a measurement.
{"material": "Pmmn CuTe(001) on Fm-3m CaF₂(111)", "family": "metals on semiconductors and insulators", "design": {"substrate": "CaF2", "film": "CuTe", "fit": 1}, "method": "One abrupt interface between two stoichiometric slabs in vacuum, at 0 K, with the film strained to the substrate. Indices are on the axes of each space group's standard setting. Each crystal was relaxed beforehand in r²SCAN+rVV10 in VASP. The learned potential PET-MAD ranked its faces and endings, and with D3 chose the arrangement, and but for magnetic metals and some other magnets set the film's thinning and inner displacements and each slab's far face, which DFT holds as they are. r²SCAN+rVV10 in our DFT code (PAW, 480 eV, dipole correction) relaxed up to 6 Å on each side of the interface, and the same atoms of each slab alone, for up to three pairs of endings. The values are those of the pair with the highest work of separation less the cost of its two cuts, which is the potential's less what the bare slabs gain in DFT. Band edges are those of the unstrained bulk crystals in HSE06, plus any spin–orbit shift from r²SCAN in VASP, lined up by the atoms' potentials in each slab's middle, and followed to the interface along any field there.", "check_against_measurements": {"summary": "The barriers were compared with published measurements on 249 pairs, whatever face was measured and with a pair's two barriers related by its measured gap, and were 0.45 eV off for electrons and 0.53 for holes (root mean square), with the largest misses on wide gaps. Their differences between two substrates under one metal beat predicting none, though for electrons only narrowly without the gaps of over 5 eV, but those between two metals on one substrate didn't: they were 0.44 eV off against 0.38, though 70% of those measured at 0.2 eV or more had the right sign. The works were compared with those of 62 pairs, mostly from liquid drops on ceramics or glass and then raised by 28% (the median by which the solid metals' calculated surface energies exceed their liquids' measured surface tensions), and were 0.76 J/m² too high on average, most of all on nitrides, SiC and diamond, and their differences were worse than predicting none (1.04 against 0.54 J/m²). The dipole is unchecked. Where two metals' barriers were calculated to differ by 0.65 eV or more, the measured difference was typically a third of that, so a ranking of metals is the calculation's, and may not hold in real contacts. The 25 electron barriers that were calculated at 0.6 eV or less, with 1.5 eV or more for holes, were 0.5 eV too low on average. About a fifth of the library was added after this comparison: most of its magnets, ordered alloys and semimetals, every crystal of over 24 atoms, and those with Pr, Nd or a noble gas. Eleven electron barriers with those metals, seven of them Cr's, were then 0.77 eV off, or 0.43 without Cr on BN, which was 2.2 eV too low. Three more were stopped unfinished.", "properties": {"electron barrier": {"bar": "missed, with an error in a change of substrate of 0.63 eV, against a bar of 0.40 and 1.31 for predicting no change", "least_change_taken_as_resolved": "0.65 eV"}, "hole barrier": {"bar": "missed, with an error in a change of substrate of 0.80 eV, against a bar of 0.40 and 1.71 for predicting no change", "least_change_taken_as_resolved": "0.8 eV"}}, "failed": {"a barrier's change between two metals on one substrate": "an error of 0.44 eV, against a bar of 0.40 and 0.38 for predicting no change", "work of separation": "an error in a change of 1.04 J/m², against a bar of 0.45 and 0.54 for predicting no change"}}, "warnings": ["Nothing tests how far the two crystals would react in time, or whether this interface could be grown. Other faces, endings or oxygen contents can give very different values."], "caution": "Some of these results are doubtful; see the notes after them.", "substrate": {"formula": "CaF2", "space_group": "Fm-3m", "lattice_lengths_A": [5.427, 5.427, 5.427], "face": "(111)", "cells_in_the_ending": 1, "outer_planes_before_relaxing": "F, Ca at 0.8 Å, F at 1.6 Å", "on_the_relaxed_bare_face": "each element's outermost atom lies at a depth of 0.0 Å for F and 0.8 Å for Ca", "hse06_gap_eV": 9.49, "r2scan_rvv10_gap_without_spin_orbit_coupling_eV": 7.94, "spin_orbit_coupling_included": false, "bare_ionisation_energy_eV": 9.66, "bare_electron_affinity_eV": 0.16}, "film": {"formula": "CuTe", "space_group": "Pmmn", "lattice_lengths_A": [3.195, 3.984, 7.101], "face": "(001)", "cells_in_the_ending": 1, "outer_planes_before_relaxing": "Te, Cu at 1.7 Å, Cu at 2.2 Å", "on_the_relaxed_bare_face": "each element's outermost atom lies at a depth of 0.0 Å for Te and 1.7 Å for Cu", "note": "The lattice lengths are the unstrained crystal's, and the bare levels the strained film's.", "bare_work_function_eV": 4.78}, "fit": "2 cells of CuTe(001) on 2 of CaF₂(111), with [010] along [10-1], in 25.5 Å² and 52 atoms; the film is strained by +4.0% and −3.7% in the plane and −0.3% along its normal", "values": {"electron_barrier_eV": 4.83, "hole_barrier_eV": 4.66, "work_of_separation_J_per_m2": 0.26, "shortest_distance_across_A": 3.38, "interface_dipole_eV": -0.21}, "standard_errors": {}, "definitions": {"electron_barrier_eV": "The substrate's conduction edge less the Fermi level.", "hole_barrier_eV": "The Fermi level less the substrate's valence edge.", "work_of_separation_J_per_m2": "The energy to part the interface into two relaxed slabs, with the film still strained.", "shortest_distance_across_A": "The shortest distance between an atom of the substrate and one of the film.", "interface_dipole_eV": "How far joining raises the film's levels against the substrate's, from where a common vacuum level puts them."}, "search": ["the learned potential PET-MAD, with D3's dispersion, relaxed 32 placings, and has a work of separation of 0.28 J/m² for this one", "CaF₂ ends, before relaxing and in one cell of its face, in F, Ca at 0.8 Å, F at 1.6 Å", "CuTe ends, before relaxing and in one cell of its face, in Te, Cu at 1.7 Å, Cu at 2.2 Å"], "other_endings": [], "bonding": "shortest distance across 3.38 Å (Te–F, the film's atom first); contacts within 1.17 times their covalent radii and 0.7 Å of both atoms' shortest: none", "structure": {"cell_A": [[3.837, 0.0, 0.0], [0.0, 6.647, 0.0], [0.0, 0.0, 44.8]], "symbols": "F Ca F F Ca F F Ca F F Ca F F Ca F F Ca F F Ca F F Ca F F Ca F F Ca F F Ca F F Ca F Te Cu Cu Te Te Cu Cu Te Te Cu Cu Te Te Cu Cu Te", "substrate_atoms": 36, "positions_from_the_learned_potential_A": [[0.0, 0.0, 6.91], [1.92, 1.11, 7.72], [0.0, 2.22, 8.51], [1.92, 1.11, 10.06], [3.83, 2.21, 10.84], [0.0, 6.64, 11.63], [0.0, 2.22, 13.2], [0.0, 0.0, 13.98], [1.92, 1.11, 14.77], [0.0, 0.0, 16.33], [1.92, 1.11, 17.12], [0.0, 2.22, 17.9], [1.92, 1.11, 19.48], [3.84, 2.22, 20.25], [3.84, 0.0, 21.05], [3.84, 2.23, 22.61], [3.84, 6.64, 23.35], [1.92, 1.1, 24.19], [1.92, 3.33, 6.91], [0.0, 4.43, 7.72], [1.92, 5.54, 8.51], [0.0, 4.43, 10.06], [1.92, 5.54, 10.84], [1.92, 3.32, 11.63], [1.92, 5.54, 13.2], [1.92, 3.32, 13.98], [0.0, 4.43, 14.77], [1.92, 3.32, 16.33], [0.0, 4.43, 17.12], [1.92, 5.54, 17.9], [0.0, 4.43, 19.48], [1.92, 5.54, 20.24], [1.92, 3.32, 21.06], [1.92, 5.53, 22.6], [1.92, 3.33, 23.38], [3.84, 4.44, 24.23], [0.02, 1.16, 37.89], [1.94, 1.16, 36.15], [0.02, 6.15, 35.78], [1.94, 6.14, 34.06], [0.02, 1.15, 30.93], [1.94, 1.12, 29.2], [0.02, 6.14, 28.83], [1.94, 6.12, 27.1], [0.02, 4.48, 37.89], [1.94, 4.48, 36.15], [0.02, 2.82, 35.78], [1.94, 2.82, 34.06], [0.02, 4.47, 30.93], [1.94, 4.5, 29.2], [0.02, 2.8, 28.85], [1.94, 2.82, 27.13]], "relaxed_positions_A": [[0.0, 0.0, 6.91], [1.92, 1.11, 7.72], [0.0, 2.22, 8.51], [1.92, 1.11, 10.06], [3.83, 2.21, 10.84], [0.0, 6.64, 11.63], [0.0, 2.22, 13.2], [0.0, 0.0, 13.98], [1.92, 1.11, 14.77], [0.0, 0.0, 16.33], [1.92, 1.11, 17.12], [0.0, 2.22, 17.9], [1.92, 1.11, 19.46], [3.84, 2.22, 20.25], [3.84, 0.0, 21.03], [3.84, 2.23, 22.58], [3.84, 6.64, 23.36], [1.92, 1.1, 24.11], [1.92, 3.33, 6.91], [0.0, 4.43, 7.72], [1.92, 5.54, 8.51], [0.0, 4.43, 10.06], [1.92, 5.54, 10.84], [1.92, 3.32, 11.63], [1.92, 5.54, 13.2], [1.92, 3.32, 13.98], [0.0, 4.43, 14.77], [1.92, 3.32, 16.33], [0.0, 4.43, 17.12], [1.92, 5.54, 17.9], [-0.0, 4.43, 19.46], [1.92, 5.54, 20.25], [1.92, 3.32, 21.03], [1.92, 5.53, 22.57], [1.92, 3.33, 23.37], [3.84, 4.44, 24.17], [0.02, 1.15, 37.91], [1.94, 1.15, 36.17], [0.02, 6.14, 35.8], [1.94, 6.13, 34.08], [0.02, 1.15, 30.88], [1.94, 1.13, 29.17], [0.02, 6.13, 28.8], [1.94, 6.12, 27.08], [0.02, 4.47, 37.91], [1.94, 4.47, 36.17], [0.02, 2.81, 35.8], [1.94, 2.81, 34.08], [0.02, 4.47, 30.88], [1.94, 4.48, 29.17], [0.02, 2.8, 28.8], [1.94, 2.81, 27.09]], "largest_force_eV_per_A": 0.072}, "notes_on_the_results": {"known_limit": "Against measurements of liquid metals on crystals with a gap, this method's works of separation did worse than predicting no change. They are those of ideal, clean faces, and can be many times the measured ones, above all on diamond, SiC and nitrides. Our DFT code often warns that a k-mesh, which is shifted off Γ, lacks the crystal's symmetry. For 107 bulk crystals with that warning, the HSE06 gaps were within 0.1 eV of VASP's. Its effect on the slabs is untested. "}, "run_times": ["structure search with the learned potential PET-MAD and D3 (52 atoms): 112 s on 16 vCPUs (AMD EPYC).", "r²SCAN+rVV10 potentials and edges of a bulk crystal in our DFT code (3 atoms): 9 s on 16 vCPUs (Intel Xeon).", "HSE06 band edges of a bulk crystal in our DFT code (3 atoms): 5 s on 16 vCPUs (Intel Xeon).", "r²SCAN+rVV10 relaxation of a slab in our DFT code, 3 runs (16 to 52 atoms): 28 to 191 s each on 16 vCPUs (AMD EPYC).", "r²SCAN+rVV10 single point of a slab in our DFT code, 3 runs (16 to 52 atoms): 16 to 97 s each on 16 vCPUs (AMD EPYC)."]}